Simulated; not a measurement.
{"title": "H dissolved in CuAl₂, between its sites and at its vacancies", "series": ["H in intermetallic compounds, at vacancies", "H in intermetallic compounds, between the sites", "Light impurities in CuAl₂, at Al vacancies", "Light impurities in CuAl₂, at Cu vacancies", "Light impurities in CuAl₂, between the sites"], "method": "Plane-wave PAW DFT in VASP 6.6.1, in a neutral periodic cell of the ideal crystal, of fixed size, with no spin–orbit coupling. The supercells have no spin, though PBEsol tested the guest's main structures for a moment. The learned potentials PET-MAD-S 1.6 and PET-OMat-S 1.0 proposed structures and shaped the optimiser's steps, and give none of the values. r²SCAN relaxed them with quicker settings: a coarse 2×2×2 k-mesh, a smearing of 0.2 eV, a cutoff of 400 eV, and softer PAW datasets, some with fewer semicore shells. Those also gave the guest's force constants, by central differences with the host held still. Its final energies are single points at 500 eV, with the recommended or harder datasets, on a 5×5×5 mesh in the coarse mesh's density (Harris's energy), extrapolated from a smearing of 0.1 eV to none. For those each structure was given any symmetry that it had within 0.1 Å, and stretched to those datasets' lattice, which was relaxed at 800 eV. r²SCAN+rVV10, PBEsol and RPBE gave single points at those structures on the coarse mesh, stretched to each one's own lattice (for r²SCAN+rVV10 only to first order, by the pressure), and take r²SCAN's correction for the mesh and its force constants. Each relaxed its own gases and elements.", "search": "Each potential relaxed the guest from starts all over the crystal and within 2.8 Å of each vacancy, and shook the lowest forms. Forms with a neighbour of another element in the vacancy, and the guest at that neighbour's site, were also sought. r²SCAN screened the unlike low ones by single points, and relaxed the likeliest. A lower form can be missed, and the guest meets no other defect or guest. Twenty random cases were searched again, harder and from another seed but with the same potentials. They gave no lower interstitial, and one trap that was 0.04 eV lower. ", "definitions": "A solution energy is that of putting one guest atom in the crystal, in the lowest form found, and is positive where that costs energy. It's static unless it has the zero-point energies, of the guest and the gas alone. At a vacancy the guest may take the empty site or lie beside it, and the removed atom joins its own pure element (face-centred cubic Al; face-centred cubic Cu), so those energies are lower in a crystal that is poor in that element, and the sites are not for one equilibrium. A binding energy is that gained when an interstitial guest meets a vacancy that is already there. A solubility is the guests per host atom in equilibrium with 1 bar of each named gas, for an ideal gas and guests that don't meet. Above about −2 it only says how far the guest's activity must fall for the solution to be dilute, and any compound that the guest forms with the host would cap it. Values at a temperature count the guest's own harmonic vibrations and its equivalent places, but not the host's vibrations, expansion, melting or changes of phase, which can be worth a decade or two. A relaxation volume is the defect's swelling of the crystal at a fixed shape: the rise in the cell's pressure times its volume, over the bulk modulus for an even scaling of the perfect crystal. A free crystal's can differ much where the crystal is anisotropic or its atoms shift under pressure, and a small one even in sign. The strain energy is roughly what the even swelling would release, and hasn't been taken off.", "known_errors": "We found no sound measurement for this sort of guest and host, so these values are unchecked. In tests, a still finer mesh moved solution and binding energies by up to 0.07 eV (6%) in eight cases, harder datasets at 600 eV by up to 0.04 eV (1%) in six, and a self-consistent density moved five solution energies by up to 0.03 eV (1%). Seventeen metals' vacancies were within 3% of a second program's. The fine mesh's own correction can be 0.6 eV (20 to 60%), so the other methods, which borrow it, aren't wholly independent. The cell's size wasn't tested. Relaxation volumes come from the coarse mesh, and were up to 12% off for five interstitials, and probably about 20% for copper's vacancy, though one doubtful test gave 50%.", "host": {"name": "CuAl₂", "structure": "the θ phase", "space_group": "I4/mcm (140)", "r²SCAN lattice constants, Å": [5.994, 5.994, 4.793], "r²SCAN bulk modulus, under a uniform stretch with no relaxation, GPa": 113, "supercell": "96 sites, about 12 Å or more from their images", "formation energy, eV per atom": {"r²SCAN": -0.16, "r²SCAN+rVV10": -0.15, "PBEsol": -0.17, "RPBE": -0.15}, "r²SCAN mean Bader charges, e": {"Cu": -2.06, "Al": 1.03}}, "forms": {"as an interstitial": {"solution energy, eV": {"from H₂ gas": {"static": {"r²SCAN": 0.42, "r²SCAN+rVV10": 0.4, "PBEsol": 0.32, "RPBE": 0.46}, "with zero-point energies": {"r²SCAN": 0.46, "r²SCAN+rVV10": 0.45, "PBEsol": 0.38, "RPBE": 0.51}}}, "agreement": "r²SCAN, r²SCAN+rVV10, PBEsol and RPBE put the static solution energy from H₂ gas from 0.32 to 0.46 eV, a spread of 33% of r²SCAN's value.", "log₁₀ of the solubility in this form": {"under H₂": {"100 °C": {"r²SCAN": -8.9, "r²SCAN+rVV10": -8.7, "PBEsol": -7.8, "RPBE": -9.6}, "400 °C": {"r²SCAN": -6.3, "r²SCAN+rVV10": -6.2, "PBEsol": -5.7, "RPBE": -6.7}, "800 °C": {"r²SCAN": -5.1, "r²SCAN+rVV10": -5.0, "PBEsol": -4.7, "RPBE": -5.3}}}, "r²SCAN's lowest form": {"form": "The guest lies 1.35 Å from the nearest site, which is one of Al.", "guest's nearest atoms' distances, Å": {"Al": [1.63, 1.63]}, "guest's Bader charge, e": -0.9, "guest's Bader volume, Å³": 7.6, "quanta of the guest's vibrations, meV": [37, 60, 265], "relaxation volume, Å³": 5.9, "strain energy of the fixed cell, eV": 0.01, "atoms around the guest (x y z from it, Å)": "Al -1.16 -1.16 0.00; Al 1.16 1.16 0.00; Al 0.96 -0.96 2.46; Al -0.96 0.96 2.46; Al -0.96 0.96 -2.46; Al 0.96 -0.96 -2.46; Al 2.07 -2.07 0.00; Al -2.07 2.07 0.00; Cu 2.99 -0.01 -1.21; Cu -2.99 0.01 -1.21; Cu -0.01 2.99 -1.21; Cu 0.01 -2.99 -1.21; Cu 2.99 -0.01 1.21; Cu -2.99 0.01 1.21; Cu -0.01 2.99 1.21; Cu 0.01 -2.99 1.21"}, "other low forms": [{"static energy over that form, eV": {"r²SCAN": 0.0, "r²SCAN+rVV10": 0.0, "PBEsol": -0.02, "RPBE": 0.0}, "in r²SCAN": {"form": "The guest lies 1.4 Å from the nearest site, which is one of Al.", "guest's nearest atoms' distances, Å": {"Al": [1.65, 1.65]}, "guest's Bader charge, e": -0.92, "guest's Bader volume, Å³": 7.6, "quanta of the guest's vibrations, meV": [61, 64, 247], "relaxation volume, Å³": 5.2, "strain energy of the fixed cell, eV": 0.01, "atoms around the guest (x y z from it, Å)": "Al -1.12 -1.12 -0.45; Al 1.12 1.12 -0.45; Al 0.97 -0.97 2.08; Al -0.97 0.97 2.08; Al 2.07 -2.07 -0.38; Al -2.07 2.07 -0.38; Cu 2.99 -0.01 0.82; Cu -2.99 0.01 0.82; Cu -0.01 2.99 0.82; Cu 0.01 -2.99 0.82; Al -0.96 0.96 -2.83; Al 0.96 -0.96 -2.83; Cu 3.00 -0.01 -1.59; Cu -3.00 0.01 -1.59; Cu -0.01 3.00 -1.59; Cu 0.01 -3.00 -1.59"}}]}, "at the Al vacancy": {"lone vacancy's formation energy, eV": {"r²SCAN": 1.35, "r²SCAN+rVV10": 1.43, "PBEsol": 1.52, "RPBE": 1.31}, "solution energy, with the making of the vacancy, eV": {"from H₂ gas": {"static": {"r²SCAN": 1.48, "r²SCAN+rVV10": 1.54, "PBEsol": 1.61, "RPBE": 1.57}, "with zero-point energies": {"r²SCAN": 1.53, "r²SCAN+rVV10": 1.59, "PBEsol": 1.67, "RPBE": 1.63}}}, "binding energy, eV": {"static": {"r²SCAN": 0.29, "r²SCAN+rVV10": 0.29, "PBEsol": 0.23, "RPBE": 0.2}, "with zero-point energies": {"r²SCAN": 0.29, "r²SCAN+rVV10": 0.29, "PBEsol": 0.23, "RPBE": 0.19}}, "agreement": "r²SCAN, r²SCAN+rVV10, PBEsol and RPBE put the static binding energy from 0.20 to 0.29 eV, a spread of 31% of r²SCAN's value.", "log₁₀ of the vacancies per host atom that would trap half of the guests": {"100 °C": {"r²SCAN": -4.1, "r²SCAN+rVV10": -4.1, "PBEsol": -3.3, "RPBE": -2.9}, "400 °C": {"r²SCAN": -2.3, "r²SCAN+rVV10": -2.3, "PBEsol": -1.9, "RPBE": -1.6}, "800 °C": {"r²SCAN": -1.5, "r²SCAN+rVV10": -1.5, "PBEsol": -1.2, "RPBE": -1.0}}, "in r²SCAN": {"form": "The guest lies 1.57 Å from the nearest site, which is one of Al. Site with no atom of its own within 0.7 Å: Al (2.0 Å from the guest).", "guest's nearest atoms' distances, Å": {"Al": [1.71, 1.71]}, "guest's Bader charge, e": -0.92, "guest's Bader volume, Å³": 9.1, "quanta of the guest's vibrations, meV": [67, 106, 199], "relaxation volume, Å³": 0.4, "strain energy of the fixed cell, eV": 0.0, "atoms around the guest (x y z from it, Å)": "Al -1.11 -1.01 -0.83; Al 1.01 1.11 -0.83; Al -1.18 1.18 1.65; Al 2.00 -2.00 -0.72; Cu 2.98 0.08 0.41; Cu -0.08 -2.98 0.41; Cu -3.06 0.07 0.41; Cu -0.07 3.06 0.41; Al -2.15 2.15 -0.81; Al 2.00 2.11 1.61; Al -2.11 -2.00 1.61; Al 0.91 -0.91 -3.20"}}, "at the Cu vacancy": {"lone vacancy's formation energy, eV": {"r²SCAN": 1.16, "r²SCAN+rVV10": 1.17, "PBEsol": 1.15, "RPBE": 1.02}, "solution energy, with the making of the vacancy, eV": {"from H₂ gas": {"static": {"r²SCAN": 1.59, "r²SCAN+rVV10": 1.57, "PBEsol": 1.48, "RPBE": 1.53}, "with zero-point energies": {"r²SCAN": 1.64, "r²SCAN+rVV10": 1.63, "PBEsol": 1.54, "RPBE": 1.58}}}, "binding energy, eV": {"static": {"r²SCAN": -0.01, "r²SCAN+rVV10": 0.0, "PBEsol": -0.01, "RPBE": -0.05}, "with zero-point energies": {"r²SCAN": -0.02, "r²SCAN+rVV10": -0.01, "PBEsol": -0.01, "RPBE": -0.05}}, "agreement": "r²SCAN, r²SCAN+rVV10, PBEsol and RPBE put the static binding energy from -0.05 to 0.00 eV.", "note": "The guest is hardly bound, or repelled, at the places tried near that vacancy, and one further off may bind it more.", "in r²SCAN": {"form": "The guest lies 1.41 Å from the nearest site, which is one of Al. Site with no atom of its own within 0.7 Å: Cu (3.5 Å from the guest).", "guest's nearest atoms' distances, Å": {"Al": [1.66, 1.67]}, "guest's Bader charge, e": -0.93, "guest's Bader volume, Å³": 7.6, "quanta of the guest's vibrations, meV": [61, 83, 235], "relaxation volume, Å³": -1.5, "strain energy of the fixed cell, eV": 0.0, "atoms around the guest (x y z from it, Å)": "Al -1.05 1.19 -0.47; Al 1.26 -0.94 -0.57; Al -0.89 -0.87 2.03; Al 1.05 1.04 2.02; Al -1.99 -1.98 -0.43; Cu 0.06 -2.89 0.77; Al 2.14 2.08 -0.44; Cu -2.93 0.07 0.78; Al -0.88 -0.87 -2.87; Cu 3.07 0.09 0.72; Cu 0.08 3.07 0.78; Al 1.08 1.02 -2.84; Cu 0.07 -2.89 -1.63; Cu -2.93 0.06 -1.63; Al 2.09 -1.92 1.95; Cu 0.09 3.06 -1.63"}}}, "run_times": ["a perfect crystal, relaxed in r²SCAN in VASP, 4 runs (1 to 6 atoms): 50 to 1,471 s each on 32 vCPUs (AMD EPYC, Intel Xeon).", "a perfect crystal, relaxed in PBEsol in VASP, 3 runs (1 to 6 atoms): 27 to 657 s each on 32 vCPUs (AMD EPYC).", "a perfect crystal, relaxed in RPBE in VASP, 3 runs (1 to 6 atoms): 27 to 984 s each on 32 vCPUs (AMD EPYC, Intel Xeon).", "a perfect crystal, relaxed in r²SCAN+rVV10 in VASP, 3 runs (1 to 6 atoms): 52 to 1,586 s each on 32 vCPUs (AMD EPYC, Intel Xeon).", "a reference gas, relaxed in r²SCAN in VASP, with its vibrations (2 atoms): 197 s on 16 vCPUs (AMD EPYC).", "a reference gas, relaxed in PBEsol in VASP, with its vibrations (2 atoms): 195 s on 16 vCPUs (AMD EPYC).", "a reference gas, relaxed in RPBE in VASP, with its vibrations (2 atoms): 90 s on 16 vCPUs (AMD EPYC).", "a reference gas, relaxed in r²SCAN+rVV10 in VASP, with its vibrations (2 atoms): 550 s on 16 vCPUs (AMD EPYC).", "single points in r²SCAN and r²SCAN+rVV10 in VASP, with Bader charges by critic2, and r²SCAN's levels on the fine mesh, 12 runs (95 to 97 atoms): 1,396 to 4,664 s each on 32 vCPUs (AMD EPYC, Intel Xeon).", "a PBEsol single point in VASP, on the coarse mesh, 12 runs (95 to 97 atoms): 280 to 572 s each on 16 vCPUs (AMD EPYC, Intel Xeon).", "a RPBE single point in VASP, on the coarse mesh, 12 runs (95 to 97 atoms): 488 to 845 s each on 16 vCPUs (AMD EPYC, Intel Xeon).", "a search for forms and paths with the learned potential PET-MAD-S 1.6, which only proposes structures (97 atoms): 379 s on 8 vCPUs (AMD EPYC).", "a search for forms and paths with the learned potential PET-OMat-S 1.0, which only proposes structures (97 atoms): 380 s on 8 vCPUs (AMD EPYC).", "the choice of the next runs, with any further paths from the learned potential PET-MAD-S 1.6, 8 runs: 2 to 306 s each on 4 vCPUs (AMD EPYC).", "a r²SCAN single point in VASP, to screen a proposed structure, 33 runs (95 to 97 atoms): 278 to 697 s each on 16 vCPUs (AMD EPYC, Intel Xeon).", "a r²SCAN relaxation in VASP, with the guest's force constants, 6 runs (96 to 97 atoms): 1,218 to 1,831 s each on 32 vCPUs (AMD EPYC, Intel Xeon).", "a r²SCAN search for a saddle in VASP, with the guest's force constants and a descent to its ends, 5 runs (97 atoms): 1,028 to 3,692 s each on 32 vCPUs (AMD EPYC, Intel Xeon).", "a r²SCAN search for a saddle in VASP, from an elastic band, with the guest's force constants and a descent to its ends (97 atoms): 3,768 s on 32 vCPUs (AMD EPYC).", "PBEsol single points in VASP, with and without spin, 4 runs (96 to 97 atoms): 978 to 1,304 s each on 16 vCPUs (AMD EPYC, Intel Xeon).", "a search for single sites' forms with the learned potential PET-MAD-S 1.6, which only proposes structures, 2 runs (95 atoms): 163 to 310 s each on 4 vCPUs (AMD EPYC).", "a search for single sites' forms with the learned potential PET-OMat-S 1.0, which only proposes structures, 2 runs (95 atoms): 153 to 224 s each on 4 vCPUs (AMD EPYC).", "a r²SCAN relaxation in VASP, 2 runs (95 atoms): 719 to 794 s each on 32 vCPUs (AMD EPYC, Intel Xeon).", "a search for the guest's forms at a vacancy with the learned potential PET-MAD-S 1.6, which only proposes structures, 4 runs (96 atoms): 110 to 209 s each on 8 vCPUs (AMD EPYC, Intel Xeon).", "a search for the guest's forms at a vacancy with the learned potential PET-OMat-S 1.0, which only proposes structures, 2 runs (96 atoms): 122 to 127 s each on 8 vCPUs (AMD EPYC)."]}